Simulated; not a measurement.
{"material": "P2₁/m HfSe₃(10-1) on P2₁/c Mg₃P₂O₈(011)", "family": "junctions of semiconductors and insulators", "design": {"substrate": "Mg3P2O8", "film": "HfSe3", "fit": 1}, "method": "One abrupt interface between two stoichiometric slabs in vacuum, at 0 K, with the film strained to the substrate. Indices are on the axes of each space group's standard setting. Each crystal was relaxed beforehand in r²SCAN+rVV10 in VASP. The learned potential PET-MAD ranked its faces and endings, and with D3 chose the arrangement, and but for magnetic metals and some other magnets set the film's thinning and inner displacements and each slab's far face, which DFT holds as they are. r²SCAN+rVV10 in our DFT code (PAW, 480 eV, dipole correction) relaxed up to 6 Å on each side of the interface, and the same atoms of each slab alone, for up to three pairs of endings. The values are those of the pair with the highest work of separation less the cost of its two cuts, which is the potential's less what the bare slabs gain in DFT. Band edges are those of the unstrained bulk crystals in HSE06, plus any spin–orbit shift from r²SCAN in VASP, lined up by the atoms' potentials in each slab's middle, and followed to the interface along any field there.", "check_against_measurements": {"summary": "The valence offsets were compared with published measurements on 103 pairs, whatever face was measured, and the conduction offsets on 40, many of them derived from measured gaps. They were 0.91 and 0.93 eV off (root mean square). Half of the valence offsets were within 0.38 eV, but 19 missed by over 1 eV, and the worst by 3.9 eV. Sorted afterwards, those with a face that is said to be made neutral by a partly filled plane, or with a warning of a field, did no better than predicting no change, and those with a gap of over 6 eV were about 1.2 eV off. The work and the dipole are unchecked. About a fifth of the library was added after this comparison: most of its magnets, ordered alloys and semimetals, every crystal of over 24 atoms, and those with Pr, Nd or a noble gas.", "properties": {"valence offset": {"bar": "missed, with a mean error in a change of 0.92 eV, against a bar of 0.35 and 1.76 for predicting no change", "least_change_taken_as_resolved": "0.95 eV"}, "conduction offset": {"bar": "missed, with a mean error in a change of 0.70 eV, against a bar of 0.35 and 1.42 for predicting no change", "least_change_taken_as_resolved": "0.95 eV"}}}, "warnings": ["Only those faces of Mg₃P₂O₈ that have small cells were tried, so it may have one of lower energy.", "Nothing tests how far the two crystals would react in time, or whether this interface could be grown. Other faces, endings or oxygen contents can give very different values."], "substrate": {"formula": "Mg3P2O8", "space_group": "P2_1/c", "lattice_lengths_A": [5.07, 8.137, 8.786], "face": "(011)", "cells_in_the_ending": 1, "outer_planes_before_relaxing": "O, MgO at 1.0 Å, P at 1.3 Å, O₂ at 1.8 Å", "on_the_relaxed_bare_face": "each element's outermost atom lies at a depth of 0.0 Å for O, 0.9 Å for Mg and 1.2 Å for P", "hse06_gap_eV": 7.24, "r2scan_rvv10_gap_without_spin_orbit_coupling_eV": 5.93, "spin_orbit_coupling_included": false, "bare_ionisation_energy_eV": 9.14, "bare_electron_affinity_eV": 1.9}, "film": {"formula": "HfSe3", "space_group": "P2_1/m", "lattice_lengths_A": [5.377, 3.723, 9.495], "face": "(10-1)", "cells_in_the_ending": 1, "outer_planes_before_relaxing": "Se, Se₂ at 0.3 Å, Hf at 0.8 Å, Hf at 2.1 Å", "on_the_relaxed_bare_face": "each element's outermost atom lies at a depth of 0.0 Å for Se and 1.0 Å for Hf", "note": "The lattice lengths are the unstrained crystal's, and the bare levels the strained film's.", "hse06_gap_eV": 0.83, "r2scan_rvv10_gap_without_spin_orbit_coupling_eV": 0.45, "spin_orbit_coupling_included": true, "bare_ionisation_energy_eV": 5.34, "bare_electron_affinity_eV": 4.52}, "fit": "3 cells of HfSe₃(10-1) on 2 of Mg₃P₂O₈(011), with [101] along [100], in 112.3 Å² and 328 atoms; the film is strained by +1.2% and −3.5% in the plane and +0.7% along its normal", "values": {"valence_offset_eV": 3.77, "conduction_offset_eV": -2.65, "work_of_separation_J_per_m2": 0.35, "shortest_distance_across_A": 2.22, "interface_dipole_eV": -0.03, "alignment": "straddling (type I), with the lower conduction edge in HfSe₃ and the higher valence edge in HfSe₃"}, "standard_errors": {}, "definitions": {"valence_offset_eV": "The film's valence edge less the substrate's.", "conduction_offset_eV": "The film's conduction edge less the substrate's.", "work_of_separation_J_per_m2": "The energy to part the interface into two relaxed slabs, with the film still strained.", "shortest_distance_across_A": "The shortest distance between an atom of the substrate and one of the film.", "interface_dipole_eV": "How far joining raises the film's levels against the substrate's, from where a common vacuum level puts them."}, "search": ["the learned potential PET-MAD, with D3's dispersion, relaxed 32 placings, and has a work of separation of 0.37 J/m² for this one", "Mg₃P₂O₈ ends, before relaxing and in one cell of its face, in O, MgO at 1.0 Å, P at 1.3 Å, O₂ at 1.8 Å", "HfSe₃ ends, before relaxing and in one cell of its face, in Se, Se₂ at 0.3 Å, Hf at 0.8 Å, Hf at 2.1 Å"], "other_endings": [], "bonding": "shortest distance across 2.22 Å (Hf–O, the film's atom first); contacts within 1.17 times their covalent radii and 0.7 Å of both atoms' shortest: Hf–O 0.9 per nm² at 2.22 Å, Se–Mg 1.8 per nm² at 2.59–2.93 Å", "structure": {"cell_A": [[10.14, 0.0, 0.0], [-0.521, 11.078, 0.0], [0.0, 0.0, 61.44]], "symbols": "O Mg O P O O Mg O O O O P Mg Mg P O O O O Mg O O O P O Mg Mg O P O O O Mg O O O O P Mg Mg P O O O O Mg O O O P O Mg Mg O P O O O Mg O O O O P Mg Mg P O O O O Mg O O O P O Mg Mg O P O O O Mg O O O O P Mg Mg P O O O O Mg O O P O Mg O O Mg O P O O Mg O O O O P Mg Mg P O O O O Mg O O O P O Mg Mg O P O O O Mg O O O O P Mg Mg P O O O O Mg O O O P O Mg Mg O P O O O Mg O O O O P Mg Mg P O O O O Mg O O O P O Mg Mg O P O O O Mg O O O O P Mg Mg P O O O O Mg O O P O Mg O Se Se Se Hf Hf Se Se Se Se Se Se Hf Hf Se Se Se Se Se Se Hf Hf Se Se Se Se Se Se Hf Hf Se Se Se Se Se Se Hf Hf Se Se Se Se Se Se Hf Hf Se Se Se Se Se Se Hf Hf Se Se Se Se Se Se Hf Hf Se Se Se Se Se Se Hf Hf Se Se Se Se Se Se Hf Hf Se Se Se Se Se Se Hf Hf Se Se Se Se Se Se Hf Hf Se Se Se Se Se Se Hf Hf Se Se Se Se Se Se Hf Hf Se Se Se Se Se Se Hf Hf Se Se Se", "substrate_atoms": 208, "positions_from_the_learned_potential_A": [[1.07, 3.24, 6.83], [4.54, 2.6, 7.76], [1.57, 5.57, 7.79], [1.59, 4.06, 8.02], [3.04, 3.65, 8.41], [4.35, 0.88, 8.57], [0.91, 6.88, 8.94], [0.62, 3.67, 9.18], [4.2, 6.22, 9.62], [-0.21, 8.54, 9.62], [2.36, 8.02, 9.66], [4.37, 0.79, 10.08], [4.02, 4.17, 10.18], [1.25, 9.69, 10.35], [3.75, 7.59, 10.15], [0.72, 0.41, 10.57], [2.83, 10.84, 10.63], [3.89, 2.12, 10.75], [2.43, 4.83, 11.31], [2.19, 1.36, 11.52], [3.72, 7.57, 11.69], [-0.02, 4.79, 11.98], [1.09, 9.29, 12.29], [1.41, 4.38, 12.37], [1.44, 2.86, 12.56], [3.58, 5.83, 12.74], [4.47, 8.62, 13.16], [2.08, 0.48, 13.36], [1.58, 10.04, 13.55], [1.91, 5.09, 13.66], [2.99, 9.63, 13.95], [4.35, 6.91, 14.18], [1.31, 1.98, 14.35], [0.55, 9.62, 14.62], [4.71, 1.15, 15.13], [0.16, 3.51, 15.23], [2.79, 2.85, 15.29], [4.37, 6.84, 15.71], [4.03, 10.2, 15.72], [1.75, 4.66, 15.72], [4.2, 2.49, 15.73], [0.72, 6.47, 16.15], [3.35, 5.81, 16.22], [3.87, 8.17, 16.31], [2.43, 10.78, 16.83], [2.19, 7.34, 17.1], [4.23, 2.41, 17.27], [-0.01, 10.77, 17.5], [1.6, 4.23, 17.79], [1.41, 10.36, 17.89], [1.43, 8.84, 18.09], [4.11, 0.71, 18.29], [-0.08, 3.51, 18.68], [2.08, 6.46, 18.88], [2.1, 4.94, 19.08], [1.91, 11.07, 19.18], [3.51, 4.53, 19.47], [4.87, 1.81, 19.7], [1.31, 7.96, 19.87], [1.07, 4.52, 20.14], [4.71, 7.13, 20.66], [0.16, 9.49, 20.75], [2.79, 8.83, 20.82], [4.9, 1.74, 21.24], [4.55, 5.1, 21.25], [1.75, 10.64, 21.25], [4.2, 8.46, 21.25], [1.24, 1.37, 21.67], [3.87, 0.71, 21.74], [4.39, 3.07, 21.84], [2.95, 5.68, 22.35], [2.72, 2.24, 22.62], [4.23, 8.39, 22.79], [0.51, 5.67, 23.02], [1.6, 10.21, 23.31], [1.93, 5.26, 23.41], [1.95, 3.74, 23.61], [4.11, 6.69, 23.81], [-0.07, 9.48, 24.22], [2.56, 1.36, 24.42], [2.1, 10.91, 24.6], [2.41, 6.01, 24.68], [3.52, 10.51, 24.97], [-0.21, 7.74, 25.29], [1.83, 2.86, 25.46], [1.07, 10.46, 25.66], [0.15, 2.1, 26.27], [0.68, 4.45, 26.41], [3.31, 3.82, 26.38], [-0.24, 7.71, 26.83], [0.03, 0.06, 26.81], [2.26, 5.6, 26.62], [4.74, 3.44, 26.84], [1.15, 7.3, 27.34], [3.71, 6.77, 27.34], [4.4, 9.08, 27.36], [3.34, 0.56, 27.61], [2.6, 8.44, 28.05], [4.8, 3.41, 28.34], [1.01, 0.58, 28.6], [2.5, 0.22, 28.85], [2.05, 9.81, 29.2], [4.79, 1.82, 29.41], [3.09, 1.1, 29.97], [6.14, 3.24, 6.83], [9.62, 2.6, 7.76], [6.64, 5.57, 7.79], [6.66, 4.06, 8.02], [8.11, 3.65, 8.41], [9.42, 0.88, 8.57], [5.98, 6.88, 8.94], [5.69, 3.67, 9.18], [9.27, 6.22, 9.62], [4.86, 8.54, 9.62], [7.43, 8.02, 9.66], [9.44, 0.79, 10.08], [9.09, 4.17, 10.18], [6.32, 9.69, 10.35], [8.82, 7.59, 10.15], [5.79, 0.41, 10.57], [7.9, 10.84, 10.63], [8.96, 2.12, 10.75], [7.5, 4.83, 11.31], [7.26, 1.36, 11.52], [8.79, 7.57, 11.69], [5.05, 4.79, 11.98], [6.16, 9.29, 12.29], [6.48, 4.38, 12.37], [6.51, 2.86, 12.56], [8.65, 5.83, 12.74], [9.54, 8.62, 13.16], [7.15, 0.48, 13.36], [6.65, 10.04, 13.55], [6.98, 5.09, 13.66], [8.06, 9.63, 13.95], [9.42, 6.91, 14.18], [6.38, 1.98, 14.35], [5.62, 9.62, 14.62], [9.78, 1.15, 15.13], [5.23, 3.51, 15.23], [7.86, 2.85, 15.29], [9.44, 6.84, 15.71], [9.1, 10.2, 15.72], [6.82, 4.66, 15.72], [9.27, 2.49, 15.73], [5.79, 6.47, 16.15], [8.42, 5.81, 16.22], [8.94, 8.17, 16.31], [7.5, 10.78, 16.83], [7.26, 7.34, 17.1], [9.3, 2.41, 17.27], [5.06, 10.77, 17.5], [6.67, 4.23, 17.79], [6.48, 10.36, 17.89], [6.5, 8.84, 18.09], [9.18, 0.71, 18.29], [4.99, 3.51, 18.68], [7.15, 6.46, 18.88], [7.17, 4.94, 19.08], [6.98, 11.07, 19.18], [8.58, 4.53, 19.47], [9.94, 1.81, 19.7], [6.38, 7.96, 19.87], [6.14, 4.52, 20.14], [9.78, 7.13, 20.66], [5.23, 9.49, 20.75], [7.86, 8.83, 20.82], [9.97, 1.74, 21.24], [9.62, 5.1, 21.25], [6.82, 10.64, 21.25], [9.27, 8.46, 21.25], [6.31, 1.37, 21.67], [8.94, 0.71, 21.74], [9.46, 3.07, 21.84], [8.02, 5.68, 22.35], [7.79, 2.24, 22.62], [9.3, 8.39, 22.79], [5.58, 5.67, 23.02], [6.67, 10.21, 23.31], [7.0, 5.26, 23.41], [7.02, 3.74, 23.61], [9.18, 6.69, 23.81], [5.0, 9.48, 24.22], [7.66, 1.36, 24.41], [7.17, 10.92, 24.6], [7.5, 6.01, 24.68], [8.59, 10.51, 25.0], [4.85, 7.74, 25.28], [6.92, 2.88, 25.43], [6.15, 10.48, 25.67], [5.23, 2.11, 26.18], [5.74, 4.47, 26.25], [8.37, 3.8, 26.45], [4.82, 7.7, 26.82], [5.04, 0.09, 26.74], [7.32, 5.59, 26.61], [9.79, 3.42, 26.94], [6.21, 7.26, 27.31], [8.8, 6.76, 27.34], [9.44, 9.08, 27.36], [8.52, 0.6, 27.88], [7.66, 8.37, 27.99], [9.79, 3.33, 28.46], [6.05, 0.57, 28.52], [7.47, 0.12, 28.91], [7.02, 9.7, 29.13], [9.67, 1.62, 29.33], [7.92, 0.91, 30.19], [7.06, 8.25, 54.61], [-0.25, 10.19, 54.23], [3.54, 8.11, 54.43], [5.34, 10.03, 53.64], [8.98, 8.29, 52.5], [0.68, 10.22, 52.06], [4.11, 8.14, 52.13], [7.12, 10.07, 51.61], [9.18, 8.29, 49.58], [1.95, 10.14, 49.22], [5.46, 8.14, 49.27], [7.29, 10.09, 48.79], [0.99, 8.27, 47.5], [2.82, 10.21, 47.02], [6.33, 8.23, 47.07], [9.24, 10.07, 46.71], [1.17, 8.29, 44.63], [4.08, 10.14, 44.27], [7.6, 8.14, 44.32], [9.42, 10.09, 43.83], [3.13, 8.27, 42.55], [4.95, 10.21, 42.07], [8.46, 8.23, 42.11], [1.23, 10.07, 41.75], [3.31, 8.29, 39.68], [6.22, 10.14, 39.32], [9.73, 8.14, 39.36], [1.42, 10.09, 38.88], [5.26, 8.27, 37.6], [7.09, 10.21, 37.12], [0.46, 8.23, 37.16], [3.37, 10.07, 36.8], [5.4, 8.28, 34.74], [8.25, 10.29, 34.17], [1.67, 8.12, 34.38], [3.5, 10.08, 33.92], [7.08, 8.38, 32.64], [9.08, 10.12, 31.98], [2.57, 8.19, 32.2], [5.29, 10.11, 31.78], [7.41, 0.86, 54.61], [0.1, 2.8, 54.23], [3.89, 0.73, 54.43], [5.69, 2.65, 53.64], [9.32, 0.91, 52.5], [1.03, 2.83, 52.06], [4.46, 0.75, 52.13], [7.47, 2.68, 51.61], [9.53, 0.9, 49.58], [2.29, 2.75, 49.22], [5.81, 0.76, 49.27], [7.64, 2.7, 48.79], [1.34, 0.88, 47.5], [3.16, 2.83, 47.02], [6.68, 0.84, 47.07], [9.59, 2.68, 46.71], [1.52, 0.9, 44.63], [4.43, 2.75, 44.27], [7.94, 0.76, 44.32], [9.77, 2.7, 43.83], [3.47, 0.88, 42.55], [5.3, 2.83, 42.07], [8.81, 0.84, 42.11], [1.58, 2.68, 41.75], [3.66, 0.9, 39.68], [6.56, 2.75, 39.32], [10.08, 0.76, 39.36], [1.77, 2.7, 38.88], [5.61, 0.88, 37.6], [7.43, 2.83, 37.12], [0.81, 0.84, 37.16], [3.72, 2.68, 36.8], [5.77, 0.92, 34.68], [8.68, 2.73, 33.98], [2.09, 0.73, 34.62], [3.84, 2.65, 33.91], [7.59, 0.89, 32.36], [9.4, 3.18, 31.77], [2.66, 0.8, 32.33], [5.68, 2.72, 31.73], [7.23, 4.55, 54.61], [-0.08, 6.5, 54.23], [3.72, 4.42, 54.43], [5.51, 6.34, 53.64], [9.15, 4.6, 52.5], [0.86, 6.53, 52.06], [4.29, 4.45, 52.13], [7.29, 6.38, 51.61], [9.35, 4.59, 49.58], [2.12, 6.44, 49.22], [5.63, 4.45, 49.27], [7.46, 6.39, 48.79], [1.16, 4.58, 47.5], [2.99, 6.52, 47.02], [6.5, 4.53, 47.07], [9.41, 6.38, 46.71], [1.35, 4.59, 44.63], [4.25, 6.44, 44.27], [7.77, 4.45, 44.32], [9.6, 6.39, 43.83], [3.3, 4.58, 42.55], [5.13, 6.52, 42.07], [8.64, 4.53, 42.11], [1.41, 6.38, 41.75], [3.48, 4.59, 39.68], [6.39, 6.44, 39.32], [9.9, 4.45, 39.36], [1.59, 6.39, 38.88], [5.43, 4.58, 37.6], [7.26, 6.52, 37.12], [0.63, 4.53, 37.16], [3.54, 6.38, 36.8], [5.59, 4.6, 34.71], [8.61, 6.54, 34.0], [1.84, 4.43, 34.35], [3.69, 6.37, 33.88], [7.28, 4.68, 32.58], [8.99, 6.62, 31.67], [2.76, 4.49, 32.18], [5.53, 6.44, 31.69]], "relaxed_positions_A": [[1.07, 3.24, 6.83], [4.54, 2.6, 7.76], [1.57, 5.57, 7.79], [1.59, 4.06, 8.02], [3.04, 3.65, 8.41], [4.35, 0.88, 8.57], [0.91, 6.88, 8.94], [0.62, 3.67, 9.18], [4.2, 6.22, 9.62], [-0.21, 8.54, 9.62], [2.36, 8.02, 9.66], [4.37, 0.79, 10.08], [4.02, 4.17, 10.18], [1.25, 9.69, 10.35], [3.75, 7.59, 10.15], [0.72, 0.41, 10.57], [2.83, 10.84, 10.63], [3.89, 2.12, 10.75], [2.43, 4.83, 11.31], [2.19, 1.36, 11.52], [3.72, 7.57, 11.69], [-0.02, 4.79, 11.98], [1.09, 9.29, 12.29], [1.41, 4.38, 12.37], [1.44, 2.86, 12.56], [3.58, 5.83, 12.74], [4.47, 8.62, 13.16], [2.08, 0.48, 13.36], [1.58, 10.04, 13.55], [1.91, 5.09, 13.66], [2.99, 9.63, 13.95], [4.35, 6.91, 14.18], [1.31, 1.98, 14.35], [0.55, 9.62, 14.62], [4.71, 1.15, 15.13], [0.16, 3.51, 15.23], [2.79, 2.85, 15.29], [4.37, 6.84, 15.71], [4.03, 10.2, 15.72], [1.75, 4.66, 15.72], [4.2, 2.49, 15.73], [0.72, 6.47, 16.15], [3.35, 5.81, 16.22], [3.87, 8.17, 16.31], [2.43, 10.78, 16.83], [2.19, 7.34, 17.1], [4.23, 2.41, 17.27], [-0.01, 10.77, 17.5], [1.6, 4.23, 17.79], [1.41, 10.36, 17.89], [1.43, 8.84, 18.09], [4.11, 0.71, 18.29], [-0.08, 3.51, 18.68], [2.08, 6.46, 18.88], [2.1, 4.94, 19.08], [1.91, 11.07, 19.18], [3.51, 4.53, 19.47], [4.87, 1.81, 19.7], [1.31, 7.96, 19.87], [1.07, 4.52, 20.14], [4.71, 7.13, 20.66], [0.16, 9.49, 20.75], [2.79, 8.83, 20.82], [4.9, 1.74, 21.24], [4.55, 5.1, 21.25], [1.75, 10.64, 21.25], [4.2, 8.46, 21.25], [1.24, 1.37, 21.67], [3.87, 0.71, 21.74], [4.39, 3.07, 21.84], [2.95, 5.68, 22.35], [2.72, 2.24, 22.62], [4.23, 8.39, 22.79], [0.51, 5.67, 23.02], [1.6, 10.21, 23.31], [1.93, 5.26, 23.41], [1.95, 3.74, 23.61], [4.11, 6.69, 23.81], [-0.08, 9.48, 24.23], [2.57, 1.36, 24.42], [2.09, 10.91, 24.61], [2.41, 6.01, 24.68], [3.52, 10.5, 24.97], [-0.22, 7.74, 25.3], [1.85, 2.86, 25.48], [1.06, 10.45, 25.65], [0.14, 2.1, 26.26], [0.69, 4.45, 26.4], [3.32, 3.83, 26.38], [-0.23, 7.71, 26.84], [0.03, 0.07, 26.82], [2.26, 5.61, 26.63], [4.75, 3.45, 26.84], [1.16, 7.31, 27.34], [3.72, 6.77, 27.36], [4.4, 9.08, 27.36], [3.29, 0.57, 27.53], [2.62, 8.43, 28.09], [4.82, 3.42, 28.34], [1.01, 0.61, 28.62], [2.51, 0.25, 28.81], [2.06, 9.84, 29.18], [4.85, 1.87, 29.45], [3.13, 1.13, 29.91], [6.14, 3.24, 6.83], [9.62, 2.6, 7.76], [6.64, 5.57, 7.79], [6.66, 4.06, 8.02], [8.11, 3.65, 8.41], [9.42, 0.88, 8.57], [5.98, 6.88, 8.94], [5.69, 3.67, 9.18], [9.27, 6.22, 9.62], [4.86, 8.54, 9.62], [7.43, 8.02, 9.66], [9.44, 0.79, 10.08], [9.09, 4.17, 10.18], [6.32, 9.69, 10.35], [8.82, 7.59, 10.15], [5.79, 0.41, 10.57], [7.9, 10.84, 10.63], [8.96, 2.12, 10.75], [7.5, 4.83, 11.31], [7.26, 1.36, 11.52], [8.79, 7.57, 11.69], [5.05, 4.79, 11.98], [6.16, 9.29, 12.29], [6.48, 4.38, 12.37], [6.51, 2.86, 12.56], [8.65, 5.83, 12.74], [9.54, 8.62, 13.16], [7.15, 0.48, 13.36], [6.65, 10.04, 13.55], [6.98, 5.09, 13.66], [8.06, 9.63, 13.95], [9.42, 6.91, 14.18], [6.38, 1.98, 14.35], [5.62, 9.62, 14.62], [9.78, 1.15, 15.13], [5.23, 3.51, 15.23], [7.86, 2.85, 15.29], [9.44, 6.84, 15.71], [9.1, 10.2, 15.72], [6.82, 4.66, 15.72], [9.27, 2.49, 15.73], [5.79, 6.47, 16.15], [8.42, 5.81, 16.22], [8.94, 8.17, 16.31], [7.5, 10.78, 16.83], [7.26, 7.34, 17.1], [9.3, 2.41, 17.27], [5.06, 10.77, 17.5], [6.67, 4.23, 17.79], [6.48, 10.36, 17.89], [6.5, 8.84, 18.09], [9.18, 0.71, 18.29], [4.99, 3.51, 18.68], [7.15, 6.46, 18.88], [7.17, 4.94, 19.08], [6.98, 11.07, 19.18], [8.58, 4.53, 19.47], [9.94, 1.81, 19.7], [6.38, 7.96, 19.87], [6.14, 4.52, 20.14], [9.78, 7.13, 20.66], [5.23, 9.49, 20.75], [7.86, 8.83, 20.82], [9.97, 1.74, 21.24], [9.62, 5.1, 21.25], [6.82, 10.64, 21.25], [9.27, 8.46, 21.25], [6.31, 1.37, 21.67], [8.94, 0.71, 21.74], [9.46, 3.07, 21.84], [8.02, 5.68, 22.35], [7.79, 2.24, 22.62], [9.3, 8.39, 22.79], [5.58, 5.67, 23.02], [6.67, 10.21, 23.31], [7.0, 5.26, 23.41], [7.02, 3.74, 23.61], [9.18, 6.69, 23.81], [4.99, 9.47, 24.23], [7.67, 1.37, 24.41], [7.17, 10.92, 24.6], [7.5, 6.01, 24.68], [8.58, 10.5, 25.01], [4.85, 7.74, 25.28], [6.94, 2.88, 25.44], [6.14, 10.49, 25.67], [5.23, 2.12, 26.18], [5.75, 4.48, 26.24], [8.38, 3.81, 26.43], [4.83, 7.71, 26.83], [5.03, 0.09, 26.75], [7.32, 5.6, 26.62], [9.8, 3.42, 26.94], [6.22, 7.27, 27.31], [8.81, 6.75, 27.36], [9.44, 9.08, 27.38], [8.51, 0.62, 27.89], [7.67, 8.36, 28.04], [9.78, 3.34, 28.45], [6.05, 0.58, 28.51], [7.46, 0.14, 28.91], [7.03, 9.72, 29.14], [9.66, 1.64, 29.35], [7.9, 0.94, 30.19], [7.03, 8.23, 54.59], [-0.28, 10.17, 54.21], [3.51, 8.1, 54.41], [5.31, 10.02, 53.62], [8.94, 8.28, 52.48], [0.65, 10.21, 52.04], [4.08, 8.13, 52.11], [7.09, 10.06, 51.59], [9.15, 8.27, 49.56], [1.91, 10.12, 49.2], [5.43, 8.13, 49.25], [7.26, 10.07, 48.77], [0.96, 8.26, 47.48], [2.78, 10.2, 47.0], [6.3, 8.21, 47.05], [9.21, 10.06, 46.69], [1.14, 8.27, 44.61], [4.05, 10.12, 44.25], [7.56, 8.13, 44.3], [9.39, 10.07, 43.81], [3.09, 8.26, 42.53], [4.92, 10.2, 42.05], [8.43, 8.21, 42.09], [1.2, 10.06, 41.73], [3.28, 8.27, 39.66], [6.18, 10.12, 39.3], [9.7, 8.13, 39.34], [1.39, 10.07, 38.86], [5.23, 8.26, 37.58], [7.05, 10.2, 37.1], [0.43, 8.21, 37.14], [3.34, 10.06, 36.78], [5.37, 8.27, 34.74], [8.25, 10.26, 34.18], [1.64, 8.11, 34.33], [3.48, 10.07, 33.91], [7.07, 8.39, 32.65], [9.07, 10.14, 31.98], [2.58, 8.18, 32.17], [5.29, 10.11, 31.76], [7.37, 0.85, 54.59], [0.06, 2.79, 54.21], [3.86, 0.71, 54.41], [5.65, 2.63, 53.62], [9.29, 0.9, 52.48], [1.0, 2.82, 52.04], [4.43, 0.74, 52.11], [7.43, 2.67, 51.59], [9.49, 0.89, 49.56], [2.26, 2.74, 49.2], [5.77, 0.74, 49.25], [7.6, 2.69, 48.77], [1.3, 0.87, 47.48], [3.13, 2.81, 47.0], [6.64, 0.83, 47.05], [9.55, 2.67, 46.69], [1.49, 0.89, 44.61], [4.4, 2.74, 44.25], [7.91, 0.74, 44.3], [9.74, 2.69, 43.81], [3.44, 0.87, 42.53], [5.27, 2.81, 42.05], [8.78, 0.83, 42.09], [1.55, 2.67, 41.73], [3.62, 0.89, 39.66], [6.53, 2.74, 39.3], [10.05, 0.74, 39.34], [1.73, 2.69, 38.86], [5.58, 0.87, 37.58], [7.4, 2.81, 37.1], [0.77, 0.83, 37.14], [3.68, 2.67, 36.78], [5.75, 0.91, 34.66], [8.67, 2.72, 34.02], [2.06, 0.71, 34.56], [3.82, 2.64, 33.91], [7.59, 0.9, 32.38], [9.4, 3.19, 31.82], [2.66, 0.79, 32.28], [5.69, 2.72, 31.75], [7.2, 4.54, 54.59], [-0.11, 6.48, 54.21], [3.68, 4.41, 54.41], [5.48, 6.33, 53.62], [9.12, 4.59, 52.48], [0.82, 6.51, 52.04], [4.25, 4.43, 52.11], [7.26, 6.36, 51.59], [9.32, 4.58, 49.56], [2.09, 6.43, 49.2], [5.6, 4.44, 49.25], [7.43, 6.38, 48.77], [1.13, 4.56, 47.48], [2.96, 6.51, 47.0], [6.47, 4.52, 47.05], [9.38, 6.36, 46.69], [1.32, 4.58, 44.61], [4.22, 6.43, 44.25], [7.74, 4.44, 44.3], [9.56, 6.38, 43.81], [3.27, 4.56, 42.53], [5.09, 6.51, 42.05], [8.6, 4.52, 42.09], [1.38, 6.36, 41.73], [3.45, 4.58, 39.66], [6.36, 6.43, 39.3], [9.87, 4.44, 39.34], [1.56, 6.38, 38.86], [5.4, 4.56, 37.58], [7.23, 6.51, 37.1], [0.6, 4.52, 37.14], [3.51, 6.36, 36.78], [5.56, 4.59, 34.72], [8.59, 6.54, 34.03], [1.81, 4.42, 34.31], [3.67, 6.36, 33.88], [7.27, 4.69, 32.61], [8.99, 6.64, 31.69], [2.78, 4.48, 32.16], [5.52, 6.43, 31.67]], "largest_force_eV_per_A": 0.042}, "run_times": ["structure search with the learned potential PET-MAD and D3 (328 atoms): 1,069 s on 16 vCPUs (AMD EPYC).", "r²SCAN+rVV10 potentials and edges of a bulk crystal in our DFT code, 2 runs (8 to 26 atoms): 6 to 7 s each on 16 vCPUs (AMD EPYC).", "HSE06 band edges of a bulk crystal in our DFT code, 2 runs (8 to 26 atoms): 15 to 28 s each on 16 vCPUs (AMD EPYC, Intel Xeon).", "r²SCAN+rVV10 relaxation of a slab in our DFT code, 3 runs (120 to 328 atoms): 184 to 1,514 s each on 16 vCPUs (AMD EPYC).", "r²SCAN+rVV10 single point of a slab in our DFT code, 3 runs (120 to 328 atoms): 86 to 801 s each on 16 vCPUs (AMD EPYC, Intel Xeon)."]}